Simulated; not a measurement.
{"formula": "Ba3LaInO6", "space_group": "R-3c", "property": "Bader charges", "method": {"name": "r²SCAN, with Bader's analysis of the density", "program": "our DFT code", "known_error": "In our tests on over 100 crystals, our DFT code's and VASP's mean charges of an element differed by 0.01 e in the median, and by about 0.3 e at most, in perchlorates, where our DFT code's match a calculation with all the electrons."}, "notes": ["A Bader charge is not an oxidation state: in a salt it's usually smaller, and in an alloy it also counts how the atoms share the space.", "Our own script averages the atoms' charges, and gives any maximum of the density on a bond between two like atoms of a non-metal or metalloid to those atoms.", "The remaining notes are on the crystal's structure and ground state.", "The gap in r²SCAN is typically 20 to 30% too narrow, by our tests."], "values": {"mean_charges_e": {"Ba": 1.54, "La": 2.0, "In": 1.8, "O": -1.4}, "mean_basin_volumes_Å3": {"Ba": 24.1, "La": 19.4, "In": 11.6, "O": 15.4}}, "structure": {"cell": {"a": 10.523, "c": 12.231}, "sites": [["Ba", "18e", 0.3638, 0, 0.25], ["La", "6a", 0, 0, 0.25], ["In", "6b", 0, 0, 0], ["O", "36f", 0.0207, 0.1761, 0.3883]], "relaxed_in": "r²SCAN", "starting_structure": "a guess, made by putting other elements into another crystal's structure, and relaxing or resizing it with learned potentials"}, "ground_state": {"method": "r²SCAN", "program": "our DFT code", "energy_above_hull_meV_per_atom": 0, "magnetic_order": "none"}, "run_times": {"this_property": ["Our DFT code, r²SCAN single point with Bader charges (22 atoms, 108 k-points): 29 s on 4 vCPUs (AMD EPYC)."]}}